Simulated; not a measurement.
{"material": "Fd-3m La₂Zr₂O₇(110) on Cmcm La₃TaO₇(001)", "family": "junctions of semiconductors and insulators", "design": {"substrate": "La3TaO7", "film": "La2Zr2O7", "fit": 1}, "method": "One abrupt interface between two stoichiometric slabs in vacuum, at 0 K, with the film strained to the substrate. Indices are on the axes of each space group's standard setting. Each crystal was relaxed beforehand in r²SCAN+rVV10 in VASP. The learned potential PET-MAD ranked its faces and endings, and with D3 chose the arrangement, and but for magnetic metals and some other magnets set the film's thinning and inner displacements and each slab's far face, which DFT holds as they are. r²SCAN+rVV10 in our DFT code (PAW, 480 eV, dipole correction) relaxed up to 6 Å on each side of the interface, and the same atoms of each slab alone, for up to three pairs of endings. The values are those of the pair with the highest work of separation less the cost of its two cuts, which is the potential's less what the bare slabs gain in DFT. That pair's bare substrate is then looked up in a table, made once beforehand, of the slabs that this library's calculations relaxed for the same cut of that face. The lowest in the same cell and on the same k-mesh is taken, unless one on another mesh, or in a smaller cell that tiles this one, is clearly lower. Any with more paired anions is passed over. The table's slab is run as it stands, in this cell and on this k-mesh, and here it's 0.14 J/m² lower than the search's own. So the work of separation, the substrate's bare levels and the dipole are that slab's. The bare film is the search's own, and may not be its lowest. The field that carries the joined cell's band edges to the interface is still fitted with the search's own slab. Band edges are those of the unstrained bulk crystals in HSE06, plus any spin–orbit shift, lined up by the atoms' potentials in each slab's middle, and followed to the interface along any field there. The spin–orbit shifts of La₃TaO₇ and La₂Zr₂O₇ are from r²SCAN in VASP.", "check_against_measurements": {"summary": "The valence offsets were compared with published measurements on 103 pairs, whatever face was measured, and the conduction offsets on 40, many of them derived from measured gaps. They were 0.91 and 0.93 eV off (root mean square). Half of the valence offsets were within 0.38 eV, but 19 missed by over 1 eV, and the worst by 3.9 eV. Sorted afterwards, those with a face that is said to be made neutral by a partly filled plane, or with a warning of a field, did no better than predicting no change, and those with a gap of over 6 eV were about 1.2 eV off. The work and the dipole are unchecked. About a fifth of the library was added after this comparison: most of its magnets, ordered alloys and semimetals, every crystal of over 24 atoms, and those with Pr, Nd or a noble gas.", "properties": {"valence offset": {"bar": "missed, with a mean error in a change of 0.92 eV, against a bar of 0.35 and 1.76 for predicting no change", "least_change_taken_as_resolved": "0.95 eV"}, "conduction offset": {"bar": "missed, with a mean error in a change of 0.70 eV, against a bar of 0.35 and 1.42 for predicting no change", "least_change_taken_as_resolved": "0.95 eV"}}}, "known_limit": "Our DFT code often warns that a k-mesh, which is shifted off Γ, lacks the crystal's symmetry. For 107 bulk crystals with that warning, the HSE06 gaps were within 0.1 eV of VASP's. Its effect on the slabs is untested.", "warnings": ["Nothing tests how far the two crystals would react in time, or whether this interface could be grown. Other faces, endings or oxygen contents can give very different values."], "caution": "Some of these results are doubtful; see the notes after them.", "substrate": {"formula": "La3TaO7", "space_group": "Cmcm", "lattice_lengths_A": [11.17, 7.529, 7.749], "face": "(001)", "cells_in_the_ending": 1, "outer_planes_before_relaxing": "LaTaO₂, O₂ at 0.5 Å, La₂O₃ at 2.2 Å", "on_the_relaxed_bare_face": "each element's outermost atom lies at a depth of 0.0 Å for O, 0.5 Å for La and 0.9 Å for Ta", "hse06_gap_eV": 4.93, "r2scan_rvv10_gap_without_spin_orbit_coupling_eV": 3.94, "spin_orbit_coupling_included": true, "bare_ionisation_energy_eV": 5.85, "bare_electron_affinity_eV": 0.93}, "film": {"formula": "La2Zr2O7", "space_group": "Fd-3m", "lattice_lengths_A": [10.784, 10.784, 10.784], "face": "(110)", "cells_in_the_ending": 1, "outer_planes_before_relaxing": "O₂, LaZr at 0.3 Å, O₂ at 0.7 Å, La₂Zr₂O₆ at 2.2 Å (the cut goes through a plane of O₄, and leaves it partly filled, with O₂)", "on_the_relaxed_bare_face": "each element's outermost atom lies at a depth of 0.0 Å for O, 0.2 Å for La and 0.3 Å for Zr", "note": "The lattice lengths are the unstrained crystal's, and the bare levels the strained film's.", "hse06_gap_eV": 5.55, "r2scan_rvv10_gap_without_spin_orbit_coupling_eV": 4.49, "spin_orbit_coupling_included": true, "bare_ionisation_energy_eV": 6.72, "bare_electron_affinity_eV": 1.17}, "fit": "1 cell of La₂Zr₂O₇(110) on 2 of La₃TaO₇(001), with [1-10] along [010], in 84.1 Å² and 220 atoms; the film is strained by +3.6% and −1.3% in the plane and −0.7% along its normal", "values": {"valence_offset_eV": -0.67, "conduction_offset_eV": -0.05, "work_of_separation_J_per_m2": 1.51, "shortest_distance_across_A": 1.94, "interface_dipole_eV": 0.19, "alignment": "between types I and II, as the two conduction edges are nearly level"}, "standard_errors": {}, "definitions": {"valence_offset_eV": "The film's valence edge less the substrate's.", "conduction_offset_eV": "The film's conduction edge less the substrate's.", "work_of_separation_J_per_m2": "The energy to part the interface into two relaxed slabs, with the film still strained.", "shortest_distance_across_A": "The shortest distance between an atom of the substrate and one of the film.", "interface_dipole_eV": "How far joining raises the film's levels against the substrate's, from where a common vacuum level puts them."}, "search": ["the learned potential PET-MAD, with D3's dispersion, relaxed 32 placings of 2 pairs of endings, and has a work of separation of 1.61 J/m² for this one, against its own bare slabs", "La₃TaO₇ ends, before relaxing and in one cell of its face, in LaTaO₂, O₂ at 0.5 Å, La₂O₃ at 2.2 Å", "La₂Zr₂O₇ ends, before relaxing and in one cell of its face, in O₂, LaZr at 0.3 Å, O₂ at 0.7 Å, La₂Zr₂O₆ at 2.2 Å (the cut goes through a plane of O₄, and leaves it partly filled, with O₂)"], "other_endings": ["with La₃TaO₇ ending in La₂O₃, LaTaO₂ at 1.8 Å, O₂ at 2.2 Å, the search's own cells rank 0.37 J/m² behind in the same DFT, and that pair was taken no further"], "bonding": "shortest distance across 1.94 Å (O–Ta, the film's atom first); contacts within 1.17 times their covalent radii and 0.7 Å of both atoms' shortest: O–Ta 2.4 per nm² at 1.94–2.00 Å, Zr–O 2.4 per nm² at 2.04–2.12 Å, La–O 2.4 per nm² at 2.32–2.46 Å, O–La 2.4 per nm² at 2.47–2.51 Å", "structure": {"cell_A": [[-4.208, 6.243, 0.0], [-9.263, -6.243, 0.0], [0.0, 0.0, 51.2]], "symbols": "La La O O O O O La Ta O O La La O O O O O La Ta O O La La O O O O O La Ta O O La La O O O O O La Ta O O La La O O O O O La Ta O O La La O O O O O La Ta O O La La O O O O O La Ta O O La La O O O O O La Ta O O La La O O O O O La Ta O O La La O O O O O La Ta O O O O La Zr O O La La Zr Zr O O O O O O O O O O La La Zr Zr O O O O La La Zr Zr O O O O O O O O O O La La Zr Zr O O O O La La Zr Zr O O O O O O O O O O La La Zr Zr O O O O La La Zr Zr O O O O O O O O O O La La Zr Zr O O O O La La Zr Zr O O O O O O O O La Zr O O", "substrate_atoms": 110, "positions_from_the_learned_potential_A": [[-8.6, -3.04, 6.61], [-3.22, 0.59, 6.6], [-1.79, 2.66, 6.52], [-5.43, 1.07, 6.56], [-8.21, -0.8, 6.56], [-4.06, 3.55, 8.09], [-11.03, -1.14, 8.09], [-6.63, -0.16, 8.29], [-2.13, 3.15, 8.36], [-9.45, -3.38, 8.73], [-2.59, 1.25, 8.72], [-5.03, 2.92, 10.34], [-10.09, -0.49, 10.34], [-2.4, 3.56, 10.33], [-7.81, -0.98, 10.29], [-5.42, 0.62, 10.3], [-9.43, -3.5, 11.98], [-2.48, 1.19, 11.98], [-6.74, 0.0, 12.24], [-2.1, 3.12, 12.24], [-4.04, 3.5, 12.51], [-10.99, -1.19, 12.51], [-8.42, -2.96, 14.18], [-3.36, 0.46, 14.18], [-11.09, -3.53, 14.18], [-5.64, 0.97, 14.18], [-8.05, -0.65, 14.18], [-4.04, 3.5, 15.85], [-10.99, -1.19, 15.85], [-6.74, 0.0, 16.12], [-2.1, 3.12, 16.12], [-9.43, -3.5, 16.38], [-2.48, 1.19, 16.38], [-5.05, 2.96, 18.06], [-10.11, -0.46, 18.06], [-11.64, -2.72, 18.06], [-7.83, -0.97, 18.06], [-5.43, 0.65, 18.06], [-9.44, -3.57, 19.72], [-2.51, 1.18, 19.73], [-6.7, -0.04, 19.98], [-2.11, 3.12, 20.02], [-4.03, 3.54, 20.26], [-10.91, -1.22, 20.26], [-8.47, -2.91, 21.93], [-3.4, 0.45, 21.98], [-1.87, 2.68, 21.93], [-5.62, 1.01, 21.9], [-7.95, -0.59, 21.94], [-3.83, 3.83, 23.63], [-10.38, -1.37, 23.41], [-6.82, 0.19, 23.8], [-11.36, -3.1, 23.9], [-9.32, -3.78, 23.99], [-2.42, 1.29, 24.18], [-6.08, 3.21, 6.61], [-9.95, 0.59, 6.6], [-8.53, 2.66, 6.52], [-7.96, -5.18, 6.56], [-1.47, -0.8, 6.56], [-6.59, -2.69, 8.09], [-4.29, -1.14, 8.09], [-13.36, -0.16, 8.29], [-4.65, -3.09, 8.36], [-6.92, 2.86, 8.73], [-9.32, 1.25, 8.72], [-7.55, -3.32, 10.34], [-3.35, -0.49, 10.34], [-4.93, -2.68, 10.33], [-5.28, 5.26, 10.29], [-12.16, 0.62, 10.3], [-6.9, 2.74, 11.98], [-9.21, 1.19, 11.98], [0.0, 0.0, 12.24], [-4.63, -3.12, 12.24], [-6.57, -2.74, 12.51], [-4.26, -1.19, 12.51], [-5.9, 3.29, 14.18], [-10.1, 0.46, 14.18], [-8.57, 2.72, 14.18], [-8.17, -5.27, 14.18], [-1.31, -0.65, 14.18], [-6.57, -2.74, 15.85], [-4.26, -1.19, 15.85], [0.0, 0.0, 16.12], [-4.63, -3.12, 16.12], [-6.9, 2.74, 16.38], [-9.21, 1.19, 16.38], [-7.57, -3.29, 18.06], [-3.37, -0.46, 18.06], [-4.9, -2.72, 18.06], [-5.3, 5.27, 18.06], [-12.16, 0.65, 18.06], [-6.9, 2.82, 19.74], [-9.2, 1.21, 19.69], [-0.05, 0.04, 19.95], [-4.63, -3.11, 20.02], [-6.58, -2.72, 20.24], [-4.31, -1.15, 20.27], [-5.87, 3.29, 21.95], [-10.1, 0.51, 21.88], [-8.61, 2.69, 21.91], [-8.21, -5.36, 21.92], [-1.38, -0.65, 21.88], [-6.59, -3.06, 23.49], [-4.49, -1.19, 23.62], [-0.15, 0.1, 23.74], [-4.66, -3.03, 23.9], [-7.02, 2.59, 23.98], [-9.22, 0.94, 24.13], [-10.42, -2.59, 44.68], [-12.34, 0.24, 44.68], [-8.05, -3.45, 44.44], [-10.47, -0.55, 44.34], [-10.0, 1.52, 44.08], [-8.37, -0.9, 44.08], [-4.39, 5.84, 42.67], [-2.26, 2.68, 42.67], [-9.11, 2.52, 42.55], [-7.11, -0.45, 42.54], [-9.11, -4.18, 42.62], [-4.35, 3.57, 42.53], [-7.3, 1.57, 42.68], [-6.31, -2.3, 42.96], [-11.07, -0.96, 42.52], [-2.51, 0.26, 42.63], [-10.05, 1.65, 41.02], [-3.83, -2.49, 41.19], [-5.56, 0.08, 41.18], [-8.27, -0.99, 41.02], [-5.67, 2.68, 40.91], [-8.32, -3.65, 40.57], [-10.34, -0.47, 40.65], [-3.49, -0.39, 40.87], [-10.55, -2.49, 40.36], [-3.24, 1.62, 40.36], [-1.53, -0.92, 40.36], [-12.3, 0.1, 40.36], [-6.92, -0.44, 38.84], [-9.03, 2.69, 38.84], [-2.29, 2.68, 38.84], [-4.4, 5.81, 38.84], [-6.81, 1.91, 38.84], [-7.03, -2.78, 38.84], [-9.75, -4.61, 38.84], [-4.1, 3.73, 38.84], [-4.3, -0.95, 38.84], [-9.54, 0.07, 38.84], [-3.26, 1.63, 37.27], [-10.59, -2.5, 37.28], [-12.32, 0.07, 37.28], [-1.53, -0.94, 37.28], [-8.19, -3.56, 36.95], [-5.66, 2.68, 36.94], [-3.56, -0.44, 36.94], [-10.29, -0.44, 36.95], [-3.85, -2.5, 36.61], [-9.99, 1.63, 36.62], [-8.27, -0.94, 36.61], [-5.58, 0.07, 36.62], [-4.4, 5.81, 35.05], [-2.29, 2.69, 35.05], [-9.03, 2.68, 35.05], [-6.92, -0.44, 35.05], [-9.34, -4.34, 35.05], [-4.51, 3.46, 35.05], [-7.22, 1.64, 35.05], [-6.63, -2.51, 35.05], [-11.04, -0.95, 35.05], [-2.81, 0.07, 35.05], [-9.99, 1.63, 33.49], [-3.85, -2.5, 33.49], [-5.58, 0.07, 33.49], [-8.27, -0.94, 33.49], [-5.66, 2.69, 33.16], [-8.19, -3.56, 33.16], [-10.29, -0.44, 33.16], [-3.55, -0.44, 33.16], [-10.59, -2.5, 32.83], [-3.26, 1.63, 32.83], [-1.53, -0.94, 32.83], [-12.32, 0.07, 32.83], [-6.92, -0.44, 31.27], [-9.03, 2.69, 31.27], [-2.29, 2.68, 31.27], [-4.4, 5.81, 31.27], [-6.81, 1.91, 31.27], [-7.03, -2.78, 31.27], [-9.75, -4.61, 31.27], [-4.1, 3.73, 31.27], [-4.3, -0.95, 31.27], [-9.54, 0.07, 31.27], [-3.3, 1.55, 29.76], [-10.69, -2.43, 29.59], [-12.31, -0.01, 29.58], [-1.56, -0.95, 29.76], [-8.25, -3.58, 29.4], [-5.68, 2.61, 29.22], [-3.58, -0.46, 29.3], [-10.26, -0.37, 29.42], [-3.85, -2.57, 28.98], [-10.11, 1.76, 29.33], [-8.26, -1.06, 29.31], [-5.63, -0.04, 28.89], [-4.52, 5.78, 27.65], [-2.37, 2.42, 27.54], [-9.07, 2.47, 27.71], [-7.31, -0.52, 27.65], [-9.29, -4.33, 27.45], [-4.38, 3.53, 27.64], [-7.27, 1.54, 27.51], [-6.74, -2.56, 27.7], [-9.62, 0.14, 27.39], [-2.59, 0.09, 27.53], [-5.11, -3.17, 25.78], [-7.92, -1.02, 25.69], [-7.7, -3.48, 25.63], [-10.06, -0.47, 25.33], [-10.95, -2.39, 25.72], [-11.92, 0.32, 25.51]], "relaxed_positions_A": [[-8.6, -3.04, 6.61], [-3.22, 0.59, 6.6], [-1.79, 2.66, 6.52], [-5.43, 1.07, 6.56], [-8.21, -0.8, 6.56], [-4.06, 3.55, 8.09], [-11.03, -1.14, 8.09], [-6.63, -0.16, 8.29], [-2.13, 3.15, 8.36], [-9.45, -3.38, 8.73], [-2.59, 1.25, 8.72], [-5.03, 2.92, 10.34], [-10.09, -0.49, 10.34], [-2.4, 3.56, 10.33], [-7.81, -0.98, 10.29], [-5.42, 0.62, 10.3], [-9.43, -3.5, 11.98], [-2.48, 1.19, 11.98], [-6.74, 0.0, 12.24], [-2.1, 3.12, 12.24], [-4.04, 3.5, 12.51], [-10.99, -1.19, 12.51], [-8.42, -2.96, 14.18], [-3.36, 0.46, 14.18], [-11.09, -3.53, 14.18], [-5.64, 0.97, 14.18], [-8.05, -0.65, 14.18], [-4.04, 3.5, 15.85], [-10.99, -1.19, 15.85], [-6.74, 0.0, 16.12], [-2.1, 3.12, 16.12], [-9.43, -3.5, 16.38], [-2.48, 1.19, 16.38], [-5.05, 2.96, 18.06], [-10.11, -0.46, 18.06], [-11.64, -2.72, 18.06], [-7.83, -0.97, 18.06], [-5.43, 0.65, 18.06], [-9.44, -3.58, 19.73], [-2.51, 1.18, 19.74], [-6.71, -0.02, 19.98], [-2.12, 3.12, 20.01], [-4.03, 3.54, 20.27], [-10.88, -1.23, 20.27], [-8.48, -2.91, 21.93], [-3.39, 0.47, 21.99], [-1.87, 2.68, 21.94], [-5.62, 1.02, 21.92], [-7.94, -0.59, 21.95], [-3.84, 3.82, 23.64], [-10.4, -1.34, 23.44], [-6.82, 0.18, 23.79], [-11.35, -3.1, 23.91], [-9.33, -3.78, 24.0], [-2.41, 1.28, 24.2], [-6.08, 3.21, 6.61], [-9.95, 0.59, 6.6], [-8.53, 2.66, 6.52], [-7.96, -5.18, 6.56], [-1.47, -0.8, 6.56], [-6.59, -2.69, 8.09], [-4.29, -1.14, 8.09], [-13.36, -0.16, 8.29], [-4.65, -3.09, 8.36], [-6.92, 2.86, 8.73], [-9.32, 1.25, 8.72], [-7.55, -3.32, 10.34], [-3.35, -0.49, 10.34], [-4.93, -2.68, 10.33], [-5.28, 5.26, 10.29], [-12.16, 0.62, 10.3], [-6.9, 2.74, 11.98], [-9.21, 1.19, 11.98], [0.0, 0.0, 12.24], [-4.63, -3.12, 12.24], [-6.57, -2.74, 12.51], [-4.26, -1.19, 12.51], [-5.9, 3.29, 14.18], [-10.1, 0.46, 14.18], [-8.57, 2.72, 14.18], [-8.17, -5.27, 14.18], [-1.31, -0.65, 14.18], [-6.57, -2.74, 15.85], [-4.26, -1.19, 15.85], [0.0, 0.0, 16.12], [-4.63, -3.12, 16.12], [-6.9, 2.74, 16.38], [-9.21, 1.19, 16.38], [-7.57, -3.29, 18.06], [-3.37, -0.46, 18.06], [-4.9, -2.72, 18.06], [-5.3, 5.27, 18.06], [-12.16, 0.65, 18.06], [-6.89, 2.82, 19.74], [-9.19, 1.2, 19.7], [-0.06, 0.06, 19.95], [-4.63, -3.1, 20.02], [-6.58, -2.74, 20.25], [-4.31, -1.15, 20.28], [-5.9, 3.3, 21.96], [-10.09, 0.53, 21.89], [-8.59, 2.7, 21.92], [-8.22, -5.36, 21.91], [-1.39, -0.65, 21.9], [-6.6, -3.1, 23.49], [-4.5, -1.2, 23.65], [-0.11, 0.08, 23.72], [-4.66, -3.04, 23.92], [-7.02, 2.59, 24.0], [-9.22, 0.96, 24.15], [-10.42, -2.58, 44.7], [-12.34, 0.25, 44.7], [-8.05, -3.44, 44.46], [-10.47, -0.54, 44.36], [-10.0, 1.53, 44.1], [-8.37, -0.89, 44.1], [-4.39, 5.86, 42.69], [-2.26, 2.69, 42.69], [-9.11, 2.53, 42.57], [-7.11, -0.43, 42.57], [-9.11, -4.16, 42.64], [-4.35, 3.58, 42.55], [-7.31, 1.59, 42.7], [-6.31, -2.28, 42.99], [-11.07, -0.95, 42.55], [-2.51, 0.28, 42.65], [-10.06, 1.66, 41.05], [-3.83, -2.47, 41.21], [-5.56, 0.09, 41.2], [-8.27, -0.98, 41.04], [-5.67, 2.7, 40.94], [-8.33, -3.63, 40.59], [-10.34, -0.45, 40.67], [-3.49, -0.38, 40.9], [-10.55, -2.48, 40.38], [-3.24, 1.63, 40.38], [-1.53, -0.9, 40.38], [-12.3, 0.11, 40.38], [-6.92, -0.42, 38.86], [-9.03, 2.7, 38.86], [-2.29, 2.7, 38.86], [-4.4, 5.82, 38.86], [-6.81, 1.92, 38.86], [-7.04, -2.76, 38.86], [-9.75, -4.59, 38.86], [-4.1, 3.75, 38.86], [-4.3, -0.94, 38.86], [-9.54, 0.09, 38.86], [-3.26, 1.65, 37.3], [-10.59, -2.49, 37.3], [-12.32, 0.08, 37.3], [-1.53, -0.93, 37.3], [-8.19, -3.54, 36.97], [-5.66, 2.7, 36.97], [-3.56, -0.42, 36.97], [-10.29, -0.42, 36.97], [-3.85, -2.49, 36.64], [-9.99, 1.65, 36.64], [-8.27, -0.93, 36.64], [-5.58, 0.08, 36.64], [-4.4, 5.82, 35.08], [-2.29, 2.7, 35.08], [-9.03, 2.7, 35.08], [-6.92, -0.42, 35.08], [-9.34, -4.32, 35.08], [-4.51, 3.48, 35.08], [-7.22, 1.65, 35.08], [-6.63, -2.5, 35.08], [-11.04, -0.94, 35.08], [-2.81, 0.09, 35.07], [-9.99, 1.65, 33.51], [-3.85, -2.49, 33.51], [-5.58, 0.08, 33.51], [-8.27, -0.93, 33.51], [-5.66, 2.7, 33.18], [-8.19, -3.54, 33.18], [-10.29, -0.42, 33.18], [-3.56, -0.42, 33.18], [-10.59, -2.49, 32.85], [-3.26, 1.65, 32.86], [-1.53, -0.93, 32.85], [-12.32, 0.08, 32.86], [-6.92, -0.42, 31.29], [-9.03, 2.7, 31.29], [-2.29, 2.7, 31.29], [-4.4, 5.82, 31.29], [-6.81, 1.92, 31.29], [-7.04, -2.76, 31.29], [-9.75, -4.59, 31.29], [-4.1, 3.75, 31.29], [-4.3, -0.94, 31.29], [-9.54, 0.09, 31.29], [-3.31, 1.57, 29.79], [-10.69, -2.43, 29.6], [-12.32, 0.01, 29.61], [-1.56, -0.94, 29.79], [-8.25, -3.57, 29.41], [-5.69, 2.62, 29.24], [-3.57, -0.44, 29.32], [-10.25, -0.35, 29.44], [-3.85, -2.55, 29.0], [-10.1, 1.77, 29.35], [-8.26, -1.05, 29.34], [-5.63, -0.03, 28.9], [-4.52, 5.8, 27.65], [-2.37, 2.45, 27.56], [-9.07, 2.49, 27.73], [-7.3, -0.51, 27.68], [-9.29, -4.32, 27.48], [-4.38, 3.55, 27.64], [-7.28, 1.54, 27.56], [-6.76, -2.56, 27.72], [-9.64, 0.13, 27.41], [-2.6, 0.11, 27.55], [-5.12, -3.16, 25.8], [-7.92, -1.01, 25.71], [-7.72, -3.47, 25.64], [-10.07, -0.47, 25.34], [-10.94, -2.39, 25.73], [-11.93, 0.33, 25.54]], "largest_force_eV_per_A": 0.015}, "notes_on_the_results": {"warnings": ["La₂Zr₂O₇'s bare levels, and so the dipole, are those of its partly filled plane, and may be far from a real surface's. So may the line-up, where the crystals hardly bond.", "The joined cell has rearranged, moving an atom of O in La₂Zr₂O₇ by 1.8 Å, and another search could end elsewhere.", "The crystals have begun to react or mix, and the values include that. These atoms have lost at least half of their shortest bonds to their own crystal, and are bonded to the other: 1 O of La₂Zr₂O₇ (from Zr to Ta).", "Alone, the slab of La₃TaO₇ has rearranged, moving an atom of O by 2.5 Å. Its bare levels are that slab's, and the work is measured against it.", "The method joins the film to the table's slab again only where under 0.5 J/m² of work is left, so this joined cell is the search's own, and may not be the lowest. A lower one would have a higher work, and could have another line-up and dipole.", "The comparison with measurements had each search's own bare slabs and joined cell, so it doesn't test a work that is found this way."]}, "run_times": ["structure search with the learned potential PET-MAD and D3 (220 atoms): 929 s on 16 vCPUs (AMD EPYC).", "r²SCAN+rVV10 potentials and edges of a bulk crystal in our DFT code, 2 runs (22 atoms): 7 to 9 s each on 16 vCPUs (AMD EPYC).", "HSE06 band edges of a bulk crystal in our DFT code, 2 runs (22 atoms): 7 to 13 s each on 60 vCPUs (AMD EPYC).", "r²SCAN+rVV10 relaxation of a slab in our DFT code, 5 runs (110 to 220 atoms): 70 to 539 s each on 16 vCPUs (AMD EPYC, Intel Xeon).", "r²SCAN+rVV10 single point of a slab in our DFT code, 5 runs (110 to 220 atoms): 40 to 511 s each on 16 vCPUs (AMD EPYC).", "r²SCAN+rVV10 single point of the table's slab in our DFT code (110 atoms): 121 s on 16 vCPUs (AMD EPYC).", "HSE06 band edges of La₃TaO₇, at listed points and over the zone, in our DFT code (22 atoms): 24 s on 16 vCPUs (AMD EPYC).", "HSE06 band edges of La₂Zr₂O₇, at listed points and over the zone, in our DFT code (22 atoms): 28 s on 16 vCPUs (AMD EPYC)."]}